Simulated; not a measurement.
{"series": "W clusters on Si(111), with one H on each top Si atom", "what_changes": "the number of atoms", "about": "These values are gathered from the members' own records, and the series may have further members that aren't given here. A pair of members is compared in the methods that have both. The methods disagree on it if two put it in opposite orders, each by more than any stated margin, and it's otherwise too close to tell if one is within that margin. Signs are counted likewise. A percentage is null where the mean size is within the margin. Agreement between methods doesn't show that they're right.", "quantities": [{"quantity": "energy per atom over the bulk metal, in eV", "methods_and_checks": ["Slab DFT in our DFT code, on the lowest flat and heaped clusters that a search with learned potentials and DFT found. Each semilocal method relaxed those, and any hybrid's or VASP's values are single points. A positive binding is a gain. One that breaks or much stretches a bond of the slab counts as reacted, and is used only where no other was found, or where most clusters react. A cluster is heaped if an atom sits on top of others, or stands over 1.2 Å above one and clearly further from the slab, so an upright one counts. Any other is called flat, and can be tilted, puckered or even three-dimensional. Either may be a saddle. This method missed our own marks against measurements. In r²SCAN+rVV10, dimers' binding on metals had a median error of 47% (0.09 eV; always guessing the measured median gives 34%), too strong in 6 of 14, with the right sign in 10 of 11 changes over 0.1 eV. Lone atoms' binding, nearly all on metals, had a median error of 26% (0.53 eV; always guessing the measured median gives 15%), too strong in 21 of 26, with the right sign in 48 of 62 changes over 0.1 eV. Whether the flat cluster of six is the lower gave the observed wetting in 50 of 59 pairs, and wrongly said 'wets' in 9 and 'does not wet' in 0, while guessing that metals alone are wetted gets 50. No nitride, silica or passivated face was among these. The search can miss a form's lowest cluster, and the slab, its mesh or a sheet's cell can be too small. A search of twice the effort from another seed, on 25 random pairs whose surface mostly stays intact, ended over 0.1 eV lower for 8 of 129 structures and as much higher for 1 (by at most 1.2 eV, or 11% of that one's binding against free atoms). It found 6 forms that the first hadn't, and missed 3. With a denser mesh (and a metal one layer thicker) or a wider sheet, the binding per atom of 12 clusters of four against free atoms moved by at most 0.09 eV (2%). Heaped less flat moved by at most 0.11 eV (10% of its mean size), but for one case whose new search missed the lowest heap, by 2.0 eV."], "members": [{"member": "2 atoms", "note": "The surface reacts, and a lower structure may well have been missed.", "r²SCAN+rVV10": 3.56, "PBEsol": 3.25, "rev-vdW-DF2": 3.31}, {"member": "3 atoms", "note": "The surface reacts, and a lower structure may well have been missed.", "r²SCAN+rVV10": 2.88, "PBEsol": 2.64, "rev-vdW-DF2": 2.7}], "agreement": {"margin": 0.04, "all methods": {"on_each_member's_sign": {"agree": 2, "disagree": 0}, "on_each_pair's_order": {"agree": 1, "disagree": 0}}, "PBEsol against r²SCAN+rVV10": {"on_each_member's_sign": {"agree": 2, "disagree": 0}, "on_each_pair's_order": {"agree": 1, "disagree": 0}, "mean_difference": -0.275, "mean_absolute_difference_as_percent_of_the_mean_size": 8.5, "mean_absolute_difference_in_changes_between_members_as_percent_of_their_mean_size": 10.3}, "rev-vdW-DF2 against r²SCAN+rVV10": {"on_each_member's_sign": {"agree": 2, "disagree": 0}, "on_each_pair's_order": {"agree": 1, "disagree": 0}, "mean_difference": -0.215, "mean_absolute_difference_as_percent_of_the_mean_size": 6.7, "mean_absolute_difference_in_changes_between_members_as_percent_of_their_mean_size": 10.3}}}]}